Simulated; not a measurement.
{"material": "P2/c ScNbO₄(010) on P2₁/c LaVO₄(001)", "family": "junctions of semiconductors and insulators", "design": {"substrate": "LaVO4", "film": "ScNbO4", "fit": 1}, "method": "One abrupt interface between two stoichiometric slabs in vacuum, at 0 K, with the film strained to the substrate. Indices are on the axes of each space group's standard setting. Each crystal was relaxed beforehand in r²SCAN+rVV10 in VASP. The learned potential PET-MAD ranked its faces and endings, and with D3 chose the arrangement, and but for magnetic metals and some other magnets set the film's thinning and inner displacements and each slab's far face, which DFT holds as they are. r²SCAN+rVV10 in our DFT code (PAW, 480 eV, dipole correction) relaxed up to 6 Å on each side of the interface, and the same atoms of each slab alone, for up to three pairs of endings. The values are those of the pair with the highest work of separation less the cost of its two cuts, which is the potential's less what the bare slabs gain in DFT. Band edges are those of the unstrained bulk crystals in HSE06, plus any spin–orbit shift from r²SCAN in VASP, lined up by the atoms' potentials in each slab's middle, and followed to the interface along any field there.", "check_against_measurements": {"summary": "The valence offsets were compared with published measurements on 103 pairs, whatever face was measured, and the conduction offsets on 40, many of them derived from measured gaps. They were 0.91 and 0.93 eV off (root mean square). Half of the valence offsets were within 0.38 eV, but 19 missed by over 1 eV, and the worst by 3.9 eV. Sorted afterwards, those with a face that is said to be made neutral by a partly filled plane, or with a warning of a field, did no better than predicting no change, and those with a gap of over 6 eV were about 1.2 eV off. The work and the dipole are unchecked. About a fifth of the library was added after this comparison: most of its magnets, ordered alloys and semimetals, every crystal of over 24 atoms, and those with Pr, Nd or a noble gas.", "properties": {"valence offset": {"bar": "missed, with a mean error in a change of 0.92 eV, against a bar of 0.35 and 1.76 for predicting no change", "least_change_taken_as_resolved": "0.95 eV"}, "conduction offset": {"bar": "missed, with a mean error in a change of 0.70 eV, against a bar of 0.35 and 1.42 for predicting no change", "least_change_taken_as_resolved": "0.95 eV"}}}, "warnings": ["Nothing tests how far the two crystals would react in time, or whether this interface could be grown. Other faces, endings or oxygen contents can give very different values."], "substrate": {"formula": "LaVO4", "space_group": "P2_1/c", "lattice_lengths_A": [6.707, 7.258, 8.361], "face": "(001)", "cells_in_the_ending": 1, "outer_planes_before_relaxing": "O, O₂ at 0.7 Å, LaV at 1.3 Å, LaO₂ at 1.6 Å", "on_the_relaxed_bare_face": "each element's outermost atom lies at a depth of 0.0 Å for O, 1.0 Å for V and 1.4 Å for La", "hse06_gap_eV": 5.12, "r2scan_rvv10_gap_without_spin_orbit_coupling_eV": 3.9, "spin_orbit_coupling_included": true, "bare_ionisation_energy_eV": 8.5, "bare_electron_affinity_eV": 3.38}, "film": {"formula": "ScNbO4", "space_group": "P2/c", "lattice_lengths_A": [4.818, 5.673, 5.089], "face": "(010)", "cells_in_the_ending": 1, "outer_planes_before_relaxing": "O₂, Sc at 0.4 Å, Nb at 1.2 Å, O₂ at 1.6 Å", "on_the_relaxed_bare_face": "each element's outermost atom lies at a depth of 0.0 Å for O, 0.9 Å for Sc and 1.1 Å for Nb", "note": "The lattice lengths are the unstrained crystal's, and the bare levels the strained film's.", "hse06_gap_eV": 5.14, "r2scan_rvv10_gap_without_spin_orbit_coupling_eV": 4.0, "spin_orbit_coupling_included": true, "bare_ionisation_energy_eV": 8.81, "bare_electron_affinity_eV": 3.67}, "fit": "2 cells of ScNbO₄(010) on 1 of LaVO₄(001), with [101] along [100], in 48.7 Å² and 168 atoms; the film is strained by +3.7% and −4.3% in the plane and −0.6% along its normal", "values": {"valence_offset_eV": 0.21, "conduction_offset_eV": 0.23, "work_of_separation_J_per_m2": 1.0, "shortest_distance_across_A": 2.18, "interface_dipole_eV": 0.52, "alignment": "staggered (type II), with the lower conduction edge in LaVO₄ and the higher valence edge in ScNbO₄"}, "standard_errors": {}, "definitions": {"valence_offset_eV": "The film's valence edge less the substrate's.", "conduction_offset_eV": "The film's conduction edge less the substrate's.", "work_of_separation_J_per_m2": "The energy to part the interface into two relaxed slabs, with the film still strained.", "shortest_distance_across_A": "The shortest distance between an atom of the substrate and one of the film.", "interface_dipole_eV": "How far joining raises the film's levels against the substrate's, from where a common vacuum level puts them."}, "search": ["the learned potential PET-MAD, with D3's dispersion, relaxed 32 placings, and has a work of separation of 1.04 J/m² for this one", "LaVO₄ ends, before relaxing and in one cell of its face, in O, O₂ at 0.7 Å, LaV at 1.3 Å, LaO₂ at 1.6 Å", "ScNbO₄ ends, before relaxing and in one cell of its face, in O₂, Sc at 0.4 Å, Nb at 1.2 Å, O₂ at 1.6 Å"], "other_endings": [], "bonding": "shortest distance across 2.18 Å (Sc–O, the film's atom first); contacts within 1.17 times their covalent radii and 0.7 Å of both atoms' shortest: Sc–O 6.2 per nm² at 2.18–2.24 Å, O–La 6.2 per nm² at 2.50–2.80 Å", "structure": {"cell_A": [[6.707, 0.0, 0.0], [0.0, 7.258, 0.0], [0.0, 0.0, 56.0]], "symbols": "O O O V La O O La V O O O O O O V La O O La V O O O O O O V La O O La V O O O O O O V La O O La V O O O O O O V La O O La V O O O O O O V La O O La V O O O O O Sc Nb O O O O Nb Sc O O O O Sc Nb O O O O Nb Sc O O O O Sc Nb O O O O Nb Sc O O O O Sc Nb O O O O Nb Sc O O O O Sc Nb O O O O Nb Sc O O O O Sc Nb O O O O Nb Sc O O O O Sc Nb O O O O Nb Sc O O O O Sc Nb O O O O Nb Sc O O", "substrate_atoms": 72, "positions_from_the_learned_potential_A": [[3.8, 4.62, 6.96], [1.44, 6.18, 7.63], [3.35, 1.46, 7.55], [2.48, 4.87, 8.0], [5.76, 4.83, 8.37], [5.64, 7.22, 8.41], [1.3, 3.58, 8.18], [1.19, 1.17, 8.72], [4.46, 1.19, 8.76], [3.42, 5.19, 9.42], [5.48, 2.53, 9.15], [3.44, 0.88, 10.1], [1.07, 6.58, 10.38], [5.73, 4.8, 10.9], [0.88, 2.12, 10.96], [6.68, 6.09, 11.55], [3.28, 6.14, 11.65], [3.14, 3.65, 11.89], [5.53, 0.03, 11.97], [5.34, 2.5, 12.04], [1.96, 2.45, 12.23], [1.05, 5.65, 12.77], [2.9, 1.13, 12.8], [0.87, 2.86, 13.46], [5.29, 4.4, 13.68], [3.26, 6.13, 14.34], [5.11, 1.61, 14.36], [4.22, 4.83, 14.92], [0.83, 4.77, 15.08], [0.66, 7.24, 15.22], [3.06, 3.61, 15.3], [2.89, 1.14, 15.44], [6.21, 1.2, 15.6], [5.31, 5.23, 16.16], [0.45, 2.5, 16.18], [5.13, 0.77, 16.84], [2.85, 6.49, 17.06], [0.82, 4.76, 17.72], [2.66, 2.02, 17.75], [1.77, 6.06, 18.31], [5.09, 6.12, 18.47], [4.92, 3.65, 18.61], [0.61, 0.02, 18.69], [0.44, 2.49, 18.83], [3.76, 2.43, 18.99], [2.86, 5.65, 19.55], [4.71, 1.13, 19.57], [2.68, 2.86, 20.23], [0.4, 4.4, 20.45], [5.08, 6.13, 21.11], [0.22, 1.61, 21.14], [6.02, 4.82, 21.69], [2.62, 4.75, 21.86], [2.42, 7.22, 21.97], [4.86, 3.61, 22.1], [4.67, 1.12, 22.23], [1.27, 1.17, 22.39], [0.39, 5.26, 22.92], [2.26, 2.44, 23.01], [0.11, 0.72, 23.54], [4.56, 6.36, 23.78], [2.49, 4.74, 24.57], [4.57, 1.8, 24.65], [3.39, 6.12, 25.0], [6.67, 6.16, 25.21], [6.64, 3.72, 25.09], [2.22, 0.07, 25.21], [2.36, 2.54, 25.67], [5.69, 2.5, 25.74], [4.35, 5.86, 26.36], [0.26, 1.47, 26.36], [4.57, 3.14, 26.84], [4.04, 6.43, 49.04], [0.99, 6.62, 49.04], [2.51, 2.89, 48.14], [2.51, 6.53, 48.01], [2.34, 4.7, 47.33], [6.04, 4.72, 47.32], [0.99, 6.58, 46.32], [4.04, 6.47, 46.32], [0.84, 4.71, 45.73], [0.85, 1.08, 45.18], [6.13, 5.07, 44.58], [2.27, 4.35, 44.59], [3.93, 6.13, 43.46], [1.11, 6.92, 43.46], [2.52, 2.9, 42.94], [2.52, 6.53, 42.3], [2.25, 4.63, 41.8], [6.15, 4.79, 41.8], [1.12, 6.6, 40.67], [3.93, 6.45, 40.67], [0.84, 4.71, 40.18], [0.85, 1.08, 39.53], [6.14, 5.1, 39.01], [2.26, 4.31, 39.01], [3.93, 6.13, 37.82], [1.11, 6.92, 37.82], [2.52, 2.9, 37.3], [2.52, 6.53, 36.66], [2.25, 4.63, 36.16], [6.15, 4.79, 36.16], [1.12, 6.6, 35.03], [3.93, 6.45, 35.03], [0.84, 4.71, 34.54], [0.85, 1.08, 33.89], [6.14, 5.1, 33.37], [2.26, 4.31, 33.37], [3.96, 6.12, 32.22], [1.1, 6.9, 32.23], [2.53, 2.88, 31.72], [2.53, 6.46, 31.09], [2.18, 4.6, 30.61], [6.04, 4.8, 30.45], [1.07, 6.58, 29.48], [3.81, 6.42, 29.44], [0.98, 4.7, 28.88], [0.48, 1.01, 28.56], [6.37, 5.11, 27.65], [2.36, 4.42, 27.69], [0.68, 2.8, 49.04], [4.34, 2.99, 49.04], [5.87, 6.52, 48.14], [5.87, 2.9, 48.01], [5.69, 1.07, 47.33], [2.68, 1.09, 47.32], [4.34, 2.95, 46.32], [0.69, 2.84, 46.32], [4.2, 1.08, 45.73], [4.2, 4.71, 45.18], [2.78, 1.44, 44.58], [5.62, 0.72, 44.59], [0.58, 2.5, 43.46], [4.47, 3.29, 43.46], [5.87, 6.53, 42.94], [5.88, 2.9, 42.3], [5.6, 1.0, 41.8], [2.79, 1.16, 41.8], [4.47, 2.98, 40.67], [0.58, 2.82, 40.67], [4.2, 1.08, 40.18], [4.2, 4.71, 39.53], [2.79, 1.47, 39.01], [5.61, 0.69, 39.01], [0.58, 2.5, 37.82], [4.47, 3.29, 37.82], [5.87, 6.53, 37.3], [5.88, 2.9, 36.66], [5.6, 1.0, 36.16], [2.79, 1.16, 36.16], [4.47, 2.98, 35.03], [0.58, 2.82, 35.03], [4.2, 1.08, 34.54], [4.2, 4.71, 33.89], [2.79, 1.47, 33.37], [5.61, 0.69, 33.37], [0.56, 2.52, 32.17], [4.48, 3.27, 32.24], [5.9, 6.54, 31.63], [5.84, 2.93, 31.02], [5.69, 1.02, 30.45], [2.77, 1.13, 30.64], [4.33, 2.99, 29.48], [0.52, 2.86, 29.33], [3.95, 1.13, 28.93], [4.38, 4.78, 28.26], [2.46, 1.3, 27.83], [5.33, 0.6, 27.88]], "relaxed_positions_A": [[3.8, 4.62, 6.96], [1.44, 6.18, 7.63], [3.35, 1.46, 7.55], [2.48, 4.87, 8.0], [5.76, 4.83, 8.37], [5.64, 7.22, 8.41], [1.3, 3.58, 8.18], [1.19, 1.17, 8.72], [4.46, 1.19, 8.76], [3.42, 5.19, 9.42], [5.48, 2.53, 9.15], [3.44, 0.88, 10.1], [1.07, 6.58, 10.38], [5.73, 4.8, 10.9], [0.88, 2.12, 10.96], [6.68, 6.09, 11.55], [3.28, 6.14, 11.65], [3.14, 3.65, 11.89], [5.53, 0.03, 11.97], [5.34, 2.5, 12.04], [1.96, 2.45, 12.23], [1.05, 5.65, 12.77], [2.9, 1.13, 12.8], [0.87, 2.86, 13.46], [5.29, 4.4, 13.68], [3.26, 6.13, 14.34], [5.11, 1.61, 14.36], [4.22, 4.83, 14.92], [0.83, 4.77, 15.08], [0.66, 7.24, 15.22], [3.06, 3.61, 15.3], [2.89, 1.14, 15.44], [6.21, 1.2, 15.6], [5.31, 5.23, 16.16], [0.45, 2.5, 16.18], [5.13, 0.77, 16.84], [2.85, 6.49, 17.06], [0.82, 4.76, 17.72], [2.66, 2.02, 17.75], [1.77, 6.06, 18.31], [5.09, 6.12, 18.47], [4.92, 3.65, 18.61], [0.61, 0.02, 18.69], [0.44, 2.49, 18.83], [3.76, 2.43, 18.99], [2.86, 5.65, 19.55], [4.71, 1.13, 19.57], [2.68, 2.86, 20.23], [0.4, 4.4, 20.45], [5.08, 6.13, 21.11], [0.22, 1.61, 21.14], [6.02, 4.83, 21.69], [2.63, 4.76, 21.86], [2.43, 7.23, 21.98], [4.87, 3.61, 22.1], [4.67, 1.12, 22.22], [1.27, 1.18, 22.4], [0.41, 5.27, 22.91], [2.25, 2.46, 23.0], [0.11, 0.72, 23.55], [4.56, 6.34, 23.77], [2.49, 4.74, 24.6], [4.57, 1.79, 24.65], [3.4, 6.12, 25.01], [6.69, 6.14, 25.2], [6.64, 3.7, 25.08], [2.23, 0.07, 25.2], [2.37, 2.53, 25.66], [5.69, 2.48, 25.74], [4.36, 5.87, 26.37], [0.27, 1.45, 26.37], [4.58, 3.14, 26.84], [4.04, 6.44, 49.06], [0.99, 6.63, 49.06], [2.51, 2.9, 48.16], [2.52, 6.53, 48.02], [2.34, 4.71, 47.35], [6.04, 4.72, 47.34], [0.99, 6.58, 46.33], [4.05, 6.48, 46.33], [0.85, 4.71, 45.75], [0.85, 1.08, 45.2], [6.14, 5.07, 44.6], [2.27, 4.35, 44.6], [3.94, 6.13, 43.48], [1.11, 6.92, 43.48], [2.52, 2.9, 42.95], [2.53, 6.53, 42.31], [2.25, 4.63, 41.82], [6.15, 4.79, 41.82], [1.12, 6.61, 40.69], [3.93, 6.45, 40.69], [0.85, 4.71, 40.19], [0.85, 1.08, 39.55], [6.15, 5.11, 39.02], [2.26, 4.32, 39.03], [3.94, 6.13, 37.84], [1.11, 6.92, 37.84], [2.52, 2.9, 37.31], [2.53, 6.53, 36.67], [2.25, 4.63, 36.18], [6.15, 4.79, 36.18], [1.12, 6.61, 35.05], [3.93, 6.45, 35.05], [0.85, 4.71, 34.55], [0.85, 1.08, 33.91], [6.15, 5.11, 33.39], [2.26, 4.32, 33.39], [3.97, 6.13, 32.24], [1.1, 6.91, 32.24], [2.53, 2.88, 31.73], [2.54, 6.47, 31.1], [2.19, 4.6, 30.63], [6.06, 4.8, 30.46], [1.08, 6.58, 29.49], [3.82, 6.42, 29.45], [0.98, 4.7, 28.9], [0.51, 1.01, 28.55], [6.38, 5.11, 27.65], [2.37, 4.43, 27.71], [0.69, 2.81, 49.06], [4.34, 3.0, 49.06], [5.87, 6.53, 48.16], [5.87, 2.9, 48.02], [5.7, 1.08, 47.35], [2.69, 1.1, 47.34], [4.35, 2.95, 46.33], [0.69, 2.85, 46.33], [4.2, 1.08, 45.75], [4.2, 4.71, 45.2], [2.78, 1.45, 44.6], [5.62, 0.72, 44.6], [0.58, 2.5, 43.48], [4.47, 3.29, 43.48], [5.88, 6.53, 42.95], [5.88, 2.9, 42.31], [5.61, 1.01, 41.82], [2.8, 1.17, 41.82], [4.48, 2.98, 40.69], [0.58, 2.82, 40.69], [4.2, 1.09, 40.19], [4.2, 4.71, 39.55], [2.79, 1.48, 39.02], [5.61, 0.69, 39.03], [0.58, 2.5, 37.84], [4.47, 3.29, 37.84], [5.88, 6.53, 37.31], [5.88, 2.9, 36.67], [5.61, 1.01, 36.18], [2.8, 1.17, 36.18], [4.48, 2.98, 35.05], [0.58, 2.82, 35.05], [4.2, 1.09, 34.55], [4.2, 4.71, 33.91], [2.79, 1.48, 33.39], [5.61, 0.69, 33.39], [0.56, 2.53, 32.17], [4.48, 3.28, 32.25], [5.9, 6.55, 31.64], [5.84, 2.94, 31.03], [5.67, 1.03, 30.48], [2.77, 1.13, 30.65], [4.34, 3.0, 29.48], [0.51, 2.85, 29.33], [3.97, 1.14, 28.95], [4.39, 4.78, 28.26], [2.48, 1.31, 27.84], [5.35, 0.61, 27.89]], "largest_force_eV_per_A": 0.009}, "run_times": ["structure search with the learned potential PET-MAD and D3 (168 atoms): 631 s on 16 vCPUs (AMD EPYC).", "r²SCAN+rVV10 potentials and edges of a bulk crystal in our DFT code, 2 runs (12 to 24 atoms): 5 to 20 s each on 16 vCPUs (AMD EPYC).", "HSE06 band edges of a bulk crystal in our DFT code (24 atoms): 9 s on 60 vCPUs (AMD EPYC).", "HSE06 band edges of a bulk crystal in our DFT code (12 atoms): 7 s on 16 vCPUs (AMD EPYC).", "r²SCAN+rVV10 relaxation of a slab in our DFT code, 3 runs (72 to 168 atoms): 112 to 554 s each on 16 vCPUs (AMD EPYC, Intel Xeon).", "r²SCAN+rVV10 single point of a slab in our DFT code, 3 runs (72 to 168 atoms): 46 to 258 s each on 16 vCPUs (AMD EPYC, Intel Xeon)."]}